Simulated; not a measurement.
{"formula": "Y2Pd3AuSi4", "space_group": "P-4m2", "property": "orbital make-up of the electronic states", "method": {"name": "r²SCAN, with Löwdin's projections of the states", "program": "our DFT code", "known_error": "In our tests on 61 crystals, our DFT code and VASP agreed within 0.05 eV on a centre and 1 point on a share nine times in ten, but another choice of orbitals often changes a share by 10 to 60% of itself, and typically moves a centre by 0.1 eV, or by 0.3 for an early metal's d and 0.7 for a metal's p."}, "notes": ["Our DFT code projects the states on free atoms' orbitals, made orthogonal by Löwdin's method, and our own script averages over energy, so counts and shares are approximate.", "A shell's centre is the mean energy of the middle 80% of its filled states, over all its element's atoms, and its marks are the means around their 10% and 90% points. Its count includes its share of the bonds, so a formally empty shell has one too.", "Energies are from the Fermi level, and states are counted down to −12 eV, or −17 for Y 4d and Si 3p. A shell may have gaps between its marks, so its centre is a mean and needn't be a level. Weight in a distant band can pull a mark far out, and the centre too.", "Densities of states are of both spins, and are converged to about 5%, except beside narrow peaks and in dips. Those at the Fermi level are averaged over about 0.1 eV, so beside a steep edge they take in its tail.", "The rest of the states lies in shells that aren't named, such as most elements' outer s, or in no orbital, as between the atoms. Most metals' empty p shells aren't projected on, so their neighbours' counts and shares take in part of that weight.", "The d shell of Y is wide enough to take in part of the neighbours' states, so its weight in the filled states and at the Fermi level can be too high.", "These states are calculated without spin–orbit coupling, which would split Au 5d."], "values": {"filled_shells": {"Y 4d": {"electrons_per_atom": 2.1, "centre_eV": -2.67, "lower_mark_eV": -7.9, "upper_mark_eV": -0.3}, "Pd 4d": {"electrons_per_atom": 9.3, "centre_eV": -3.85, "lower_mark_eV": -5.7, "upper_mark_eV": -1.8}, "Au 5d": {"electrons_per_atom": 9.5, "centre_eV": -5.84, "lower_mark_eV": -7.2, "upper_mark_eV": -3.4}, "Si 3p": {"electrons_per_atom": 3.0, "centre_eV": -3.8, "lower_mark_eV": -7.2, "upper_mark_eV": -0.8}}, "states_at_the_fermi_level_per_eV_per_atom": 0.36, "mean_states_per_eV_per_atom_in_ranges_from_the_fermi_level": {"−1.5 to 0 eV": 0.52, "−0.3 to 0 eV": 0.45, "0 to 0.3 eV": 0.31, "0 to 1.5 eV": 0.27}, "shares_at_the_fermi_level_percent": {"Si 3p": 31, "Y 4d": 28, "Pd 4d": 22, "Au 5d": 3, "the rest": 16}, "states_at_the_fermi_level_per_eV_per_atom_of_its_element": {"Y 4d": 0.5, "Pd 4d": 0.27, "Au 5d": 0.1, "Si 3p": 0.28}}, "structure": {"cell": {"a": 4.152, "c": 10.029}, "sites": [["Y", "2g", 0, 0.5, 0.2473], ["Pd", "1a", 0, 0, 0], ["Pd", "1b", 0.5, 0.5, 0], ["Pd", "1c", 0.5, 0.5, 0.5], ["Au", "1d", 0, 0, 0.5], ["Si", "2g", 0, 0.5, 0.6395], ["Si", "2g", 0, 0.5, 0.8699]], "relaxed_in": "r²SCAN", "starting_structure": "a guess, made by putting other elements into another crystal's structure, and relaxing or resizing it with learned potentials"}, "ground_state": {"method": "r²SCAN", "program": "our DFT code", "energy_above_hull_meV_per_atom": 0, "magnetic_order": "none"}, "notes_on_the_results": {"notes": ["Within 1.5 eV of the Fermi level the density of states, per eV and atom and averaged over about 0.1 eV, is highest (0.61) at −0.85 eV. Within 1.5 eV of the Fermi level it is lowest (0.19) at +1.40 eV."]}, "run_times": {"this_property": ["Our DFT code, r²SCAN single point with density of states (10 atoms, 324 k-points, 1,792-point k-mesh for the density of states): 22 s on 16 vCPUs (AMD EPYC)."]}}